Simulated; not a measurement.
{"series": "The (100) films of Ir (fcc)", "what_changes": "the thickness", "about": "These values are gathered from the members' own records, and the series may have further members that aren't given here. A pair of members is compared in the methods that have both. The methods disagree on it if two put it in opposite orders, each by more than any stated margin, and it's otherwise too close to tell if one is within that margin. Signs are counted likewise. A percentage is null where the mean size is within the margin. Agreement between methods doesn't show that they're right.", "quantities": [{"quantity": "the ballistic conductance per area along [011], in 1/(fΩ m²)", "methods_and_checks": [{"for": ["0.19 nm, of Ir"], "about": "Plane-wave DFT in VASP, for perfect, free-standing cuts through the crystal, relaxed in r²SCAN in their shortest repeat, and scaled to each other method's lattice. Sizes are nominal. The ballistic conductance counts the open channels at 300 K, and isn't a resistivity. It hasn't been checked against measurements."}, {"for": ["0.39 nm, of Ir2", "0.77 nm, of Ir4", "0.96 nm, of Ir5", "1.16 nm, of Ir6", "1.35 nm, of Ir7", "1.73 nm, of Ir9", "2.31 nm, of Ir12", "3.08 nm, of Ir16", "4.04 nm, of Ir21", "5.01 nm, of Ir26"], "about": "Plane-wave DFT in VASP, for perfect, free-standing cuts through the crystal, relaxed in r²SCAN in their shortest repeat, and scaled to each other method's lattice. PBEsol+SOC has spin–orbit coupling. Sizes are nominal. The ballistic conductance counts the open channels at 300 K, and isn't a resistivity. It hasn't been checked against measurements."}], "members": [{"member": "0.19 nm, of Ir", "note": "The density hadn't fully settled in the relaxation's last step, so the structure and the moments that are listed with it are less sure. It has moments in r²SCAN, unlike the bulk in these runs. r²SCAN tends to overestimate a metal's moments, so they may be too large or spurious. The methods differ by over half on the largest moment, which is part of their spread.", "r²SCAN": 2.64, "PBEsol": 4.48, "RPBE": 2.74}, {"member": "0.39 nm, of Ir2", "note": "The density hadn't fully settled in the relaxation's last step, so the structure and the moments that are listed with it are less sure. It has moments in r²SCAN, unlike the bulk in these runs. r²SCAN tends to overestimate a metal's moments, so they may be too large or spurious. The methods differ by over half on the largest moment, which is part of their spread.", "r²SCAN": 2.05, "PBEsol": 2.49, "RPBE": 2.14, "PBEsol+SOC": 2.07}, {"member": "0.77 nm, of Ir4", "r²SCAN": 2.25, "PBEsol": 2.27, "RPBE": 2.21, "PBEsol+SOC": 1.87}, {"member": "0.96 nm, of Ir5", "r²SCAN": 1.65, "PBEsol": 1.69, "RPBE": 1.65, "PBEsol+SOC": 1.44}, {"member": "1.16 nm, of Ir6", "r²SCAN": 1.72, "PBEsol": 1.73, "RPBE": 1.69, "PBEsol+SOC": 1.45}, {"member": "1.35 nm, of Ir7", "r²SCAN": 1.67, "PBEsol": 1.65, "RPBE": 1.63, "PBEsol+SOC": 1.41}, {"member": "1.73 nm, of Ir9", "r²SCAN": 1.56, "PBEsol": 1.59, "RPBE": 1.55, "PBEsol+SOC": 1.44}, {"member": "2.31 nm, of Ir12", "r²SCAN": 1.63, "PBEsol": 1.67, "RPBE": 1.63, "PBEsol+SOC": 1.49}, {"member": "3.08 nm, of Ir16", "r²SCAN": 1.65, "PBEsol": 1.69, "RPBE": 1.64, "PBEsol+SOC": 1.5}, {"member": "4.04 nm, of Ir21", "note": "A start with moments didn't settle or gave no result, so a lower magnetic state may be missed.", "r²SCAN": 1.69, "PBEsol": 1.72, "RPBE": 1.68, "PBEsol+SOC": 1.52}, {"member": "5.01 nm, of Ir26", "r²SCAN": 1.66, "PBEsol": 1.71, "RPBE": 1.65, "PBEsol+SOC": 1.52}], "agreement": {"margin": 0.06, "all methods": {"on_each_member's_sign": {"agree": 11, "disagree": 0}, "on_each_pair's_order": {"agree": 28, "disagree": 1, "too_close_to_tell": 26}}, "PBEsol against r²SCAN": {"on_each_member's_sign": {"agree": 11, "disagree": 0}, "on_each_pair's_order": {"agree": 32, "disagree": 1, "too_close_to_tell": 22}, "mean_difference": 0.229, "mean_absolute_difference_as_percent_of_the_mean_size": 12.7, "mean_absolute_difference_in_changes_between_members_as_percent_of_their_mean_size": 120.4}, "RPBE against r²SCAN": {"on_each_member's_sign": {"agree": 11, "disagree": 0}, "on_each_pair's_order": {"agree": 34, "disagree": 0, "too_close_to_tell": 21}, "mean_difference": 0.00364, "mean_absolute_difference_as_percent_of_the_mean_size": 1.7, "mean_absolute_difference_in_changes_between_members_as_percent_of_their_mean_size": 14.4}, "PBEsol+SOC against r²SCAN": {"on_each_member's_sign": {"agree": 10, "disagree": 0}, "on_each_pair's_order": {"agree": 18, "disagree": 1, "too_close_to_tell": 26}, "mean_difference": -0.182, "mean_absolute_difference_as_percent_of_the_mean_size": 10.6, "mean_absolute_difference_in_changes_between_members_as_percent_of_their_mean_size": 56.9}}}, {"quantity": "the ballistic conductance per area along [001], in 1/(fΩ m²)", "methods_and_checks": [{"for": ["0.19 nm, of Ir"], "about": "Plane-wave DFT in VASP, for perfect, free-standing cuts through the crystal, relaxed in r²SCAN in their shortest repeat, and scaled to each other method's lattice. Sizes are nominal. The ballistic conductance counts the open channels at 300 K, and isn't a resistivity. It hasn't been checked against measurements."}, {"for": ["0.39 nm, of Ir2", "0.77 nm, of Ir4", "0.96 nm, of Ir5", "1.16 nm, of Ir6", "1.35 nm, of Ir7", "1.73 nm, of Ir9", "2.31 nm, of Ir12", "3.08 nm, of Ir16", "4.04 nm, of Ir21", "5.01 nm, of Ir26"], "about": "Plane-wave DFT in VASP, for perfect, free-standing cuts through the crystal, relaxed in r²SCAN in their shortest repeat, and scaled to each other method's lattice. PBEsol+SOC has spin–orbit coupling. Sizes are nominal. The ballistic conductance counts the open channels at 300 K, and isn't a resistivity. It hasn't been checked against measurements."}], "members": [{"member": "0.19 nm, of Ir", "note": "The density hadn't fully settled in the relaxation's last step, so the structure and the moments that are listed with it are less sure. It has moments in r²SCAN, unlike the bulk in these runs. r²SCAN tends to overestimate a metal's moments, so they may be too large or spurious. The methods differ by over half on the largest moment, which is part of their spread.", "r²SCAN": 3.02, "PBEsol": 4.83, "RPBE": 3.01}, {"member": "0.39 nm, of Ir2", "note": "The density hadn't fully settled in the relaxation's last step, so the structure and the moments that are listed with it are less sure. It has moments in r²SCAN, unlike the bulk in these runs. r²SCAN tends to overestimate a metal's moments, so they may be too large or spurious. The methods differ by over half on the largest moment, which is part of their spread.", "r²SCAN": 2.16, "PBEsol": 2.52, "RPBE": 2.26, "PBEsol+SOC": 2.05}, {"member": "0.77 nm, of Ir4", "r²SCAN": 2.29, "PBEsol": 2.3, "RPBE": 2.25, "PBEsol+SOC": 1.84}, {"member": "0.96 nm, of Ir5", "r²SCAN": 1.73, "PBEsol": 1.76, "RPBE": 1.72, "PBEsol+SOC": 1.52}, {"member": "1.16 nm, of Ir6", "r²SCAN": 1.76, "PBEsol": 1.78, "RPBE": 1.74, "PBEsol+SOC": 1.52}, {"member": "1.35 nm, of Ir7", "r²SCAN": 1.74, "PBEsol": 1.72, "RPBE": 1.7, "PBEsol+SOC": 1.5}, {"member": "1.73 nm, of Ir9", "r²SCAN": 1.63, "PBEsol": 1.65, "RPBE": 1.62, "PBEsol+SOC": 1.51}, {"member": "2.31 nm, of Ir12", "r²SCAN": 1.69, "PBEsol": 1.73, "RPBE": 1.69, "PBEsol+SOC": 1.58}, {"member": "3.08 nm, of Ir16", "r²SCAN": 1.69, "PBEsol": 1.73, "RPBE": 1.68, "PBEsol+SOC": 1.58}, {"member": "4.04 nm, of Ir21", "note": "A start with moments didn't settle or gave no result, so a lower magnetic state may be missed.", "r²SCAN": 1.76, "PBEsol": 1.78, "RPBE": 1.73, "PBEsol+SOC": 1.6}, {"member": "5.01 nm, of Ir26", "r²SCAN": 1.71, "PBEsol": 1.75, "RPBE": 1.7, "PBEsol+SOC": 1.61}], "agreement": {"margin": 0.06, "all methods": {"on_each_member's_sign": {"agree": 11, "disagree": 0}, "on_each_pair's_order": {"agree": 28, "disagree": 1, "too_close_to_tell": 26}}, "PBEsol against r²SCAN": {"on_each_member's_sign": {"agree": 11, "disagree": 0}, "on_each_pair's_order": {"agree": 31, "disagree": 1, "too_close_to_tell": 23}, "mean_difference": 0.215, "mean_absolute_difference_as_percent_of_the_mean_size": 11.4, "mean_absolute_difference_in_changes_between_members_as_percent_of_their_mean_size": 98.0}, "RPBE against r²SCAN": {"on_each_member's_sign": {"agree": 11, "disagree": 0}, "on_each_pair's_order": {"agree": 31, "disagree": 0, "too_close_to_tell": 24}, "mean_difference": -0.00727, "mean_absolute_difference_as_percent_of_the_mean_size": 1.3, "mean_absolute_difference_in_changes_between_members_as_percent_of_their_mean_size": 8.6}, "PBEsol+SOC against r²SCAN": {"on_each_member's_sign": {"agree": 10, "disagree": 0}, "on_each_pair's_order": {"agree": 18, "disagree": 1, "too_close_to_tell": 26}, "mean_difference": -0.185, "mean_absolute_difference_as_percent_of_the_mean_size": 10.2, "mean_absolute_difference_in_changes_between_members_as_percent_of_their_mean_size": 51.8}}}, {"quantity": "the excess energy over the bulk and any surplus element, for the nominal surface, as a mean of both faces, in J/m²", "methods_and_checks": [{"for": ["0.19 nm, of Ir"], "about": "Plane-wave DFT in VASP, for perfect, free-standing cuts through the crystal, relaxed in r²SCAN in their shortest repeat, and scaled to each other method's lattice. Sizes are nominal. The ballistic conductance counts the open channels at 300 K, and isn't a resistivity. It hasn't been checked against measurements."}, {"for": ["0.39 nm, of Ir2", "0.77 nm, of Ir4", "0.96 nm, of Ir5", "1.16 nm, of Ir6", "1.35 nm, of Ir7", "1.73 nm, of Ir9", "2.31 nm, of Ir12", "3.08 nm, of Ir16", "4.04 nm, of Ir21", "5.01 nm, of Ir26"], "about": "Plane-wave DFT in VASP, for perfect, free-standing cuts through the crystal, relaxed in r²SCAN in their shortest repeat, and scaled to each other method's lattice. PBEsol+SOC has spin–orbit coupling. Sizes are nominal. The ballistic conductance counts the open channels at 300 K, and isn't a resistivity. It hasn't been checked against measurements."}], "members": [{"member": "0.19 nm, of Ir", "note": "The density hadn't fully settled in the relaxation's last step, so the structure and the moments that are listed with it are less sure. It has moments in r²SCAN, unlike the bulk in these runs. r²SCAN tends to overestimate a metal's moments, so they may be too large or spurious. The methods differ by over half on the largest moment, which is part of their spread.", "r²SCAN": 3.22, "PBEsol": 3.57, "RPBE": 2.8}, {"member": "0.39 nm, of Ir2", "note": "The density hadn't fully settled in the relaxation's last step, so the structure and the moments that are listed with it are less sure. It has moments in r²SCAN, unlike the bulk in these runs. r²SCAN tends to overestimate a metal's moments, so they may be too large or spurious. The methods differ by over half on the largest moment, which is part of their spread.", "r²SCAN": 3.08, "PBEsol": 3.3, "RPBE": 2.62}, {"member": "0.77 nm, of Ir4", "r²SCAN": 3.2, "PBEsol": 3.37, "RPBE": 2.69}, {"member": "0.96 nm, of Ir5", "r²SCAN": 3.11, "PBEsol": 3.29, "RPBE": 2.62}, {"member": "1.16 nm, of Ir6", "r²SCAN": 3.1, "PBEsol": 3.28, "RPBE": 2.61}, {"member": "1.35 nm, of Ir7", "r²SCAN": 3.14, "PBEsol": 3.31, "RPBE": 2.63}, {"member": "1.73 nm, of Ir9", "r²SCAN": 3.1, "PBEsol": 3.28, "RPBE": 2.61}, {"member": "2.31 nm, of Ir12", "r²SCAN": 3.12, "PBEsol": 3.29, "RPBE": 2.62}, {"member": "3.08 nm, of Ir16", "r²SCAN": 3.12, "PBEsol": 3.3, "RPBE": 2.62}, {"member": "4.04 nm, of Ir21", "note": "A start with moments didn't settle or gave no result, so a lower magnetic state may be missed.", "r²SCAN": 3.12, "PBEsol": 3.3, "RPBE": 2.62}, {"member": "5.01 nm, of Ir26", "r²SCAN": 3.12, "PBEsol": 3.29, "RPBE": 2.62}], "agreement": {"margin": 0.03, "all methods": {"on_each_member's_sign": {"agree": 11, "disagree": 0}, "on_each_pair's_order": {"agree": 18, "disagree": 0, "too_close_to_tell": 37}}, "PBEsol against r²SCAN": {"on_each_member's_sign": {"agree": 11, "disagree": 0}, "on_each_pair's_order": {"agree": 18, "disagree": 0, "too_close_to_tell": 37}, "mean_difference": 0.195, "mean_absolute_difference_as_percent_of_the_mean_size": 6.2, "mean_absolute_difference_in_changes_between_members_as_percent_of_their_mean_size": 92.7}, "RPBE against r²SCAN": {"on_each_member's_sign": {"agree": 11, "disagree": 0}, "on_each_pair's_order": {"agree": 18, "disagree": 0, "too_close_to_tell": 37}, "mean_difference": -0.488, "mean_absolute_difference_as_percent_of_the_mean_size": 15.6, "mean_absolute_difference_in_changes_between_members_as_percent_of_their_mean_size": 57.3}}}]}